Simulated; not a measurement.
{"title": "Sc dissolved in IrAl", "series": ["Guests in IrAl, on the Al site", "Guests in IrAl, on the Ir site", "Sc in intermetallic compounds, on a host atom's site"], "method": "Plane-wave PAW DFT in our DFT code, in a neutral periodic cell of the ideal crystal, of fixed size, at 0 K, with no zero-point energy or spin–orbit coupling. The learned potential PET-OMat-S 1.0 proposed starting structures, and gives none of the values. r²SCAN relaxed them with quicker settings: a 2×2×2 k-mesh, a smearing of 0.2 eV, coarser grids, larger cores for a host's late metals, and plane waves that fade out around 390 eV. r²SCAN's energies are single points at those structures, on a 5×5×5 mesh (interpolated from a coarser one) with that cutoff at 570 eV and a search for lower electronic and magnetic states, and are extrapolated from a smearing of 0.1 eV to none. PBEsol, RPBE and optB86b-vdW gave single points on the coarse mesh, with spin only where r²SCAN has moments and with those structures stretched to each one's own lattice, and take r²SCAN's correction for the mesh.", "definitions": "A solution energy is that of putting one guest atom in the crystal, and is positive where that costs energy. The guest comes from hexagonal close-packed Sc. A removed host atom joins its own pure element (face-centred cubic Ir; face-centred cubic Al), so energies for different sites aren't for one equilibrium. A relaxation volume is by how much the defect would swell a free crystal, from the cell's pressure. The strain energy is roughly what that swelling would take off the solution energy, and hasn't been taken off.", "known_errors": "These solution energies haven't been checked against measurements. In tests, a final mesh 1.6 times as dense moved 9 solution energies by 0.03 eV on average (0.9% of their size, and 0.06 eV at most). Cells of twice the size moved 15 solution energies by 0.05 eV on average (1.4% of their size, and 0.19 eV at most). VASP in our DFT code's place moved 9 solution energies by 0.01 eV on average (0.3% of their size, and 0.03 eV at most).", "doubts": ["Some of these results are doubtful; see the notes after them."], "host": {"name": "IrAl", "structure": "CsCl type", "space_group": "Pm-3m (221)", "r²SCAN lattice constants, Å": [2.994, 2.994, 2.994], "r²SCAN bulk modulus, GPa": 250, "supercell": "108 sites, at least 12.7 Å from their images", "formation energy, eV per atom": {"r²SCAN": -1.04, "PBEsol": -0.93, "RPBE": -0.92, "optB86b-vdW": -0.93}, "r²SCAN mean Bader charges, e": {"Ir": -2.33, "Al": 2.33}}, "sites": {"on the Ir site": {"solution energy, eV": {"against pure Ir": {"r²SCAN": 1.89, "PBEsol": 1.65, "RPBE": 1.66, "optB86b-vdW": 1.57}}, "agreement": "r²SCAN, PBEsol, RPBE and optB86b-vdW put it from 1.57 to 1.89 eV, a spread of 17% of r²SCAN's value.", "in r²SCAN": {"guest's nearest atoms' distances, Å": {"Al": [2.7, 2.7, 2.7, 2.7, 2.7, 2.7, 2.7, 2.7], "Ir": [2.94, 2.94, 2.95, 2.95, 2.95, 2.95]}, "guest's Bader charge, e": 1.41, "guest's Bader volume, Å³": 9.6, "guest's moment, μB": 0.0, "relaxation volume, Å³": 8.4, "those distances in the perfect crystal, Å": {"Al": [2.59, 2.59, 2.59, 2.59, 2.59, 2.59, 2.59, 2.59], "Ir": [2.99, 2.99, 2.99, 2.99, 2.99, 2.99]}, "guest's distance from the site, Å": 0.0, "largest move of a host atom, Å": 0.11, "strain energy of the fixed cell, eV": 0.04, "atoms around the guest (x y z from it, Å)": "Al 1.56 -1.55 -1.56; Al -1.56 1.56 -1.56; Al -1.56 -1.56 -1.56; Al -1.56 -1.56 1.56; Al 1.56 1.56 -1.56; Al -1.56 1.56 1.56; Al 1.56 -1.56 1.56; Al 1.56 1.56 1.56; Ir 0.00 -2.94 0.00; Ir -2.94 0.00 0.00; Ir 2.95 0.00 0.00; Ir 0.00 2.95 0.00; Ir 0.00 0.00 2.95; Ir 0.00 0.00 -2.95"}}, "on the Al site": {"solution energy, eV": {"against pure Al": {"r²SCAN": -0.2, "PBEsol": -0.24, "RPBE": -0.17, "optB86b-vdW": -0.36}}, "agreement": "r²SCAN, PBEsol, RPBE and optB86b-vdW put it from -0.36 to -0.17 eV, a spread of 95% of r²SCAN's value.", "in r²SCAN": {"guest's nearest atoms' distances, Å": {"Ir": [2.65, 2.65, 2.65, 2.65, 2.65, 2.65, 2.65, 2.65], "Al": [3.0, 3.0, 3.0, 3.0, 3.0, 3.0]}, "guest's Bader charge, e": 1.59, "guest's Bader volume, Å³": 8.4, "guest's moment, μB": 0.0, "relaxation volume, Å³": 6.0, "those distances in the perfect crystal, Å": {"Ir": [2.59, 2.59, 2.59, 2.59, 2.59, 2.59, 2.59, 2.59], "Al": [2.99, 2.99, 2.99, 2.99, 2.99, 2.99]}, "guest's distance from the site, Å": 0.0, "largest move of a host atom, Å": 0.06, "strain energy of the fixed cell, eV": 0.02, "atoms around the guest (x y z from it, Å)": "Ir -1.53 -1.53 1.53; Ir 1.53 -1.53 1.53; Ir -1.53 1.53 1.53; Ir 1.53 -1.53 -1.53; Ir -1.53 -1.53 -1.53; Ir 1.53 1.53 1.53; Ir 1.53 1.53 -1.53; Ir -1.53 1.53 -1.53; Al 0.00 0.00 3.00; Al 0.00 -3.00 0.00; Al 0.00 0.00 -3.00; Al -3.00 0.00 0.00; Al 3.00 0.00 0.00; Al 0.00 3.00 0.00"}}}, "notes_on_the_results": {"doubts": ["In r²SCAN this ideal crystal would gain by forming vacancies at any chemical potentials, so a real one probably differs from it, and nothing is given for an equilibrium.", "In r²SCAN the guest and a vacancy on the Ir sites still attract by 0.25 eV when 5.19 Å apart. If that comes from the cell's size, that site's solution, binding and activation energies are off by up to as much."]}, "run_times": ["r²SCAN relaxation of the perfect supercell, in our DFT code (108 atoms): 48 s on 16 vCPUs (AMD EPYC).", "r²SCAN single points at the full cutoff, on the fine mesh with a search for lower electronic states, and on the coarse mesh, in our DFT code, 3 runs (108 atoms): 35 to 48 s each on one H100.", "single points in PBEsol, RPBE, optB86b-vdW, in our DFT code, 3 runs (108 atoms): 11 to 16 s each on one H100.", "relaxations of a reference crystal or molecule in each functional, in our DFT code, 8 runs (1 to 2 atoms): 6 to 34 s each on 8 vCPUs (AMD EPYC).", "a search for single sites' forms with the learned potential PET-OMat-S 1.0, which only proposes structures, 2 runs (108 atoms): 46 to 50 s each on 4 vCPUs (AMD EPYC).", "r²SCAN relaxations of one site, in our DFT code, 2 runs (108 atoms): 54 to 56 s each on 8 vCPUs (AMD EPYC 9755)."]}